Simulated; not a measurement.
{"series": "Adsorption of the hydrides of Ge, As, Se and Br on fluorinated rutile TiO₂(110), with 5.2 terminal F and 5.2 bridging F per nm²", "what_changes": "the element", "about": "These values are gathered from the members' own records, and the series may have further members that aren't given here. A pair of members is compared in the methods that have both. The methods disagree on it if two put it in opposite orders, each by more than any stated margin, and it's otherwise too close to tell if one is within that margin. Signs are counted likewise. A percentage is null where the mean size is within the margin. Agreement between methods doesn't show that they're right.", "quantities": [{"quantity": "adsorption energy, in eV", "methods_and_checks": ["Plane-wave PAW DFT, with one adsorbate in a periodic slab's cell. A learned potential proposed the poses, r²SCAN+rVV10 relaxed the best, and the other functionals took its lowest structure, which they relaxed again on metals and left as it was elsewhere, so another form may be lower in them. Each value is for the lowest structure found in which the adsorbate stays whole, counted from the clean slab and the free adsorbate, and is negative for binding. A member that reacted in every start, or in effect in its lowest structure, is missing. Reactions weren't searched for and no barrier was calculated, so a member with no remark on a lower product may be only metastable too. Members can also differ in their cell, as each one's coverage shows, and unlike surfaces in their slab's thickness and in how fully they're ended."], "members": [{"member": "GeH4", "note": "0.9 per nm²; no bond to the surface; counted from a metastable form of the clean slab; the search also met a lower product of a reaction, at -1.01 eV in r²SCAN+rVV10; that product may have a partly filled band, so its energy may depend more than usual on the coverage; its class is unchecked against measurements; its own record has a doubt", "r²SCAN+rVV10": -0.18, "rev-vdW-DF2": -0.15, "RPBE-D3": -0.2, "HSE06-D3": -0.27, "ωB97M-V": -0.2}, {"member": "AsH3", "note": "0.9 per nm²; no bond to the surface; counted from a metastable form of the clean slab; its class is unchecked against measurements", "r²SCAN+rVV10": -0.2, "rev-vdW-DF2": -0.16, "RPBE-D3": -0.22, "HSE06-D3": -0.29, "ωB97M-V": -0.21}, {"member": "HBr", "note": "0.9 per nm²; hydrogen-bonded; counted from a metastable form of the clean slab; its class is unchecked against measurements", "r²SCAN+rVV10": -0.22, "rev-vdW-DF2": -0.17, "RPBE-D3": -0.21, "HSE06-D3": -0.28, "ωB97M-V": -0.21}], "agreement": {"margin": 0.05, "all methods": {"on_each_member's_sign": {"agree": 3, "disagree": 0}, "on_each_pair's_order": {"agree": 0, "disagree": 0, "too_close_to_tell": 3}}, "rev-vdW-DF2 against r²SCAN+rVV10": {"on_each_member's_sign": {"agree": 3, "disagree": 0}, "on_each_pair's_order": {"agree": 0, "disagree": 0, "too_close_to_tell": 3}, "mean_difference": 0.04, "mean_absolute_difference_as_percent_of_the_mean_size": 20.0, "mean_absolute_difference_in_changes_between_members_as_percent_of_their_mean_size": null}, "RPBE-D3 against r²SCAN+rVV10": {"on_each_member's_sign": {"agree": 3, "disagree": 0}, "on_each_pair's_order": {"agree": 0, "disagree": 0, "too_close_to_tell": 3}, "mean_difference": -0.01, "mean_absolute_difference_as_percent_of_the_mean_size": 8.3, "mean_absolute_difference_in_changes_between_members_as_percent_of_their_mean_size": null}, "HSE06-D3 against r²SCAN+rVV10": {"on_each_member's_sign": {"agree": 3, "disagree": 0}, "on_each_pair's_order": {"agree": 0, "disagree": 0, "too_close_to_tell": 3}, "mean_difference": -0.08, "mean_absolute_difference_as_percent_of_the_mean_size": 40.0, "mean_absolute_difference_in_changes_between_members_as_percent_of_their_mean_size": null}, "ωB97M-V against r²SCAN+rVV10": {"on_each_member's_sign": {"agree": 3, "disagree": 0}, "on_each_pair's_order": {"agree": 0, "disagree": 0, "too_close_to_tell": 3}, "mean_difference": -0.00667, "mean_absolute_difference_as_percent_of_the_mean_size": 6.7, "mean_absolute_difference_in_changes_between_members_as_percent_of_their_mean_size": null}}}]}